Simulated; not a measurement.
{"material": "P6₃/mmc BaNiO₃(10-10) on P6₃/mmc WS₂(0001)", "family": "junctions of semiconductors and insulators", "design": {"substrate": "WS2", "film": "BaNiO3", "fit": 1}, "method": "One abrupt interface between two stoichiometric slabs in vacuum, at 0 K, with the film strained to the substrate. Indices are on the axes of each space group's standard setting. Each crystal was relaxed beforehand in r²SCAN+rVV10 in VASP. The learned potential PET-MAD ranked its faces and endings, and with D3 chose the arrangement, and but for magnetic metals and some other magnets set the film's thinning and inner displacements and each slab's far face, which DFT holds as they are. r²SCAN+rVV10 in our DFT code (PAW, 480 eV, dipole correction) relaxed up to 6 Å on each side of the interface, and the same atoms of each slab alone, for up to three pairs of endings. The values are those of the pair with the highest work of separation less the cost of its two cuts, which is the potential's less what the bare slabs gain in DFT. Band edges are those of the unstrained bulk crystals in HSE06, plus any spin–orbit shift from r²SCAN in VASP, lined up by the atoms' potentials in each slab's middle, and followed to the interface along any field there.", "check_against_measurements": {"summary": "The valence offsets were compared with published measurements on 103 pairs, whatever face was measured, and the conduction offsets on 40, many of them derived from measured gaps. They were 0.91 and 0.93 eV off (root mean square). Half of the valence offsets were within 0.38 eV, but 19 missed by over 1 eV, and the worst by 3.9 eV. Sorted afterwards, those with a face that is said to be made neutral by a partly filled plane, or with a warning of a field, did no better than predicting no change, and those with a gap of over 6 eV were about 1.2 eV off. The work and the dipole are unchecked. About a fifth of the library was added after this comparison: most of its magnets, ordered alloys and semimetals, every crystal of over 24 atoms, and those with Pr, Nd or a noble gas.", "properties": {"valence offset": {"bar": "missed, with a mean error in a change of 0.92 eV, against a bar of 0.35 and 1.76 for predicting no change", "least_change_taken_as_resolved": "0.95 eV"}, "conduction offset": {"bar": "missed, with a mean error in a change of 0.70 eV, against a bar of 0.35 and 1.42 for predicting no change", "least_change_taken_as_resolved": "0.95 eV"}}}, "warnings": ["Nothing tests how far the two crystals would react in time, or whether this interface could be grown. Other faces, endings or oxygen contents can give very different values."], "substrate": {"formula": "WS2", "space_group": "P6_3/mmc", "lattice_lengths_A": [3.167, 3.167, 12.419], "face": "(0001)", "cells_in_the_ending": 1, "outer_planes_before_relaxing": "S, W at 1.6 Å", "on_the_relaxed_bare_face": "each element's outermost atom lies at a depth of 0.0 Å for S and 1.6 Å for W", "hse06_gap_eV": 1.5, "r2scan_rvv10_gap_without_spin_orbit_coupling_eV": 1.11, "spin_orbit_coupling_included": true, "bare_ionisation_energy_eV": 5.46, "bare_electron_affinity_eV": 3.95}, "film": {"formula": "BaNiO3", "space_group": "P6_3/mmc", "lattice_lengths_A": [5.616, 5.616, 4.764], "face": "(10-10)", "cells_in_the_ending": 1, "outer_planes_before_relaxing": "BaO, O₂ at 0.9 Å, Ni₂ at 1.6 Å, O₂ at 2.3 Å", "on_the_relaxed_bare_face": "each element's outermost atom lies at a depth of 0.0 Å for Ba, 0.0 Å for O and 1.4 Å for Ni", "note": "The lattice lengths are the unstrained crystal's, and the bare levels the strained film's.", "hse06_gap_eV": 3.2, "r2scan_rvv10_gap_without_spin_orbit_coupling_eV": 1.62, "spin_orbit_coupling_included": true, "bare_ionisation_energy_eV": 5.17, "bare_electron_affinity_eV": 1.98}, "fit": "2 cells of BaNiO₃(10-10) on 6 of WS₂(0001), with [1-210] along [1-100], in 52.1 Å² and 172 atoms; the film is strained by −0.3% and −2.3% in the plane and +1.0% along its normal", "values": {"valence_offset_eV": -0.2, "conduction_offset_eV": 1.5, "work_of_separation_J_per_m2": 0.36, "shortest_distance_across_A": 3.38, "interface_dipole_eV": -0.48, "alignment": "straddling (type I), with the lower conduction edge in WS₂ and the higher valence edge in WS₂"}, "standard_errors": {}, "definitions": {"valence_offset_eV": "The film's valence edge less the substrate's.", "conduction_offset_eV": "The film's conduction edge less the substrate's.", "work_of_separation_J_per_m2": "The energy to part the interface into two relaxed slabs, with the film still strained.", "shortest_distance_across_A": "The shortest distance between an atom of the substrate and one of the film.", "interface_dipole_eV": "How far joining raises the film's levels against the substrate's, from where a common vacuum level puts them."}, "search": ["the learned potential PET-MAD, with D3's dispersion, relaxed 32 placings, and has a work of separation of 0.48 J/m² for this one", "WS₂ ends, before relaxing and in one cell of its face, in S, W at 1.6 Å", "BaNiO₃ ends, before relaxing and in one cell of its face, in BaO, O₂ at 0.9 Å, Ni₂ at 1.6 Å, O₂ at 2.3 Å"], "other_endings": [], "bonding": "shortest distance across 3.38 Å (O–S, the film's atom first); contacts within 1.17 times their covalent radii and 0.7 Å of both atoms' shortest: Ba–S 7.7 per nm² at 3.39–3.44 Å", "structure": {"cell_A": [[0.0, 5.486, 0.0], [-9.502, 0.0, 0.0], [0.0, 0.0, 60.48]], "symbols": "S W S S W S S W S S W S S W S S W S S W S S W S S W S S W S S W S S W S S W S S W S S W S S W S S W S S W S S W S S W S S W S S W S S W S S W S Ba O O O Ni Ni O O O Ba Ba O O O Ni Ni O O O Ba Ba O O O Ni Ni O O O Ba Ba O O O Ni Ni O O O Ba Ba O O O Ni Ni O O O Ba Ba O O O Ni Ni O O O Ba Ba O O O Ni Ni O O O Ba Ba O O O Ni Ni O O O Ba Ba O O O Ni Ni O O O Ba Ba O O O Ni Ni O O O Ba", "substrate_atoms": 72, "positions_from_the_learned_potential_A": [[-4.75, 0.91, 6.57], [-6.34, 1.83, 8.14], [-4.75, 0.91, 9.7], [-6.33, 1.83, 12.75], [-4.75, 0.91, 14.31], [-6.33, 1.83, 15.87], [-4.75, 0.91, 18.96], [-6.33, 1.83, 20.52], [-4.75, 0.91, 22.08], [-6.34, 1.83, 25.14], [-4.76, 0.91, 26.7], [-6.34, 1.83, 28.27], [-6.33, 3.66, 6.57], [-7.92, 4.57, 8.14], [-6.33, 3.66, 9.7], [-7.92, 4.57, 12.75], [-6.33, 3.66, 14.31], [-7.92, 4.57, 15.87], [-6.33, 3.66, 18.96], [-7.92, 4.57, 20.52], [-6.33, 3.66, 22.08], [-7.92, 4.57, 25.14], [-6.34, 3.65, 26.7], [-7.92, 4.57, 28.26], [-1.58, 0.91, 6.57], [-3.17, 1.83, 8.14], [-1.58, 0.91, 9.7], [-3.17, 1.83, 12.75], [-1.58, 0.91, 14.31], [-3.17, 1.83, 15.87], [-1.58, 0.91, 18.96], [-3.17, 1.83, 20.52], [-1.58, 0.91, 22.08], [-3.17, 1.83, 25.14], [-1.59, 0.91, 26.69], [-3.16, 1.83, 28.25], [-3.17, 3.66, 6.57], [-4.75, 4.57, 8.14], [-3.17, 3.66, 9.7], [-4.75, 4.57, 12.75], [-3.17, 3.66, 14.31], [-4.75, 4.57, 15.87], [-3.17, 3.66, 18.96], [-4.75, 4.57, 20.52], [-3.17, 3.66, 22.08], [-4.75, 4.57, 25.14], [-3.17, 3.66, 26.7], [-4.75, 4.57, 28.26], [-7.92, 0.91, 6.57], [-0.0, 1.83, 8.14], [-7.92, 0.91, 9.7], [-0.0, 1.83, 12.75], [-7.92, 0.91, 14.31], [-0.0, 1.83, 15.87], [-7.92, 0.91, 18.96], [-0.0, 1.83, 20.52], [-7.92, 0.91, 22.08], [-9.5, 1.83, 25.14], [-7.91, 0.91, 26.7], [-0.01, 1.83, 28.24], [-9.5, 3.66, 6.57], [-1.58, 4.57, 8.14], [-9.5, 3.66, 9.7], [-1.58, 4.57, 12.75], [-0.0, 3.66, 14.31], [-1.58, 4.57, 15.87], [-0.0, 3.66, 18.96], [-1.58, 4.57, 20.52], [-0.0, 3.66, 22.08], [-1.59, 4.57, 25.13], [-0.0, 3.66, 26.7], [-1.59, 4.57, 28.27], [-1.62, 0.52, 53.91], [-1.62, 3.26, 53.89], [-8.74, 1.99, 53.16], [-8.74, 4.53, 53.16], [-0.42, 3.26, 52.47], [-7.56, 3.26, 52.47], [-1.61, 4.51, 51.74], [-1.62, 2.01, 51.74], [-8.74, 3.26, 51.01], [-8.75, 0.52, 50.75], [-1.62, 3.26, 49.15], [-1.62, 0.52, 48.95], [-8.75, 4.76, 48.23], [-8.75, 1.76, 48.23], [-0.43, 0.52, 47.51], [-7.56, 0.52, 47.51], [-1.62, 1.76, 46.78], [-1.62, 4.76, 46.78], [-8.75, 0.52, 46.06], [-8.75, 3.26, 45.87], [-1.62, 0.52, 44.23], [-1.62, 3.26, 44.04], [-8.75, 2.02, 43.32], [-8.75, 4.5, 43.32], [-0.43, 3.26, 42.59], [-7.56, 3.26, 42.59], [-1.62, 4.5, 41.87], [-1.62, 2.02, 41.87], [-8.75, 3.26, 41.15], [-8.75, 0.52, 40.95], [-1.62, 3.26, 39.32], [-1.62, 0.52, 39.12], [-8.75, 4.76, 38.41], [-8.75, 1.76, 38.41], [-0.43, 0.52, 37.68], [-7.56, 0.52, 37.68], [-1.62, 1.76, 36.95], [-1.62, 4.76, 36.95], [-8.75, 0.52, 36.24], [-8.76, 3.26, 36.01], [-1.62, 0.52, 34.41], [-1.62, 3.26, 34.18], [-8.75, 2.01, 33.45], [-8.75, 4.51, 33.45], [-0.44, 3.26, 32.72], [-7.56, 3.26, 32.72], [-1.62, 4.52, 32.03], [-1.62, 2.0, 32.02], [-8.75, 3.26, 31.31], [-8.76, 0.52, 31.22], [-6.37, 0.52, 53.91], [-6.37, 3.26, 53.89], [-3.99, 1.99, 53.16], [-3.99, 4.53, 53.16], [-5.17, 3.26, 52.47], [-2.81, 3.26, 52.47], [-6.37, 4.51, 51.74], [-6.37, 2.01, 51.74], [-3.99, 3.26, 51.01], [-4.0, 0.52, 50.75], [-6.37, 3.26, 49.15], [-6.37, 0.52, 48.95], [-3.99, 4.76, 48.23], [-3.99, 1.76, 48.23], [-5.18, 0.52, 47.51], [-2.81, 0.52, 47.51], [-6.37, 1.76, 46.78], [-6.37, 4.76, 46.78], [-3.99, 0.52, 46.06], [-3.99, 3.26, 45.87], [-6.37, 0.52, 44.23], [-6.37, 3.26, 44.04], [-3.99, 2.02, 43.32], [-3.99, 4.5, 43.32], [-5.18, 3.26, 42.59], [-2.81, 3.26, 42.59], [-6.37, 4.5, 41.87], [-6.37, 2.02, 41.87], [-3.99, 3.26, 41.15], [-3.99, 0.52, 40.95], [-6.37, 3.26, 39.32], [-6.37, 0.52, 39.12], [-3.99, 4.76, 38.41], [-3.99, 1.76, 38.41], [-5.18, 0.52, 37.68], [-2.81, 0.52, 37.68], [-6.37, 1.76, 36.95], [-6.37, 4.76, 36.95], [-3.99, 0.52, 36.24], [-4.01, 3.26, 36.01], [-6.38, 0.52, 34.41], [-6.37, 3.27, 34.19], [-4.0, 2.01, 33.45], [-4.0, 4.52, 33.45], [-5.19, 3.26, 32.72], [-2.81, 3.26, 32.71], [-6.38, 4.52, 32.03], [-6.37, 2.0, 32.03], [-4.0, 3.26, 31.31], [-4.02, 0.53, 31.22]], "relaxed_positions_A": [[-4.75, 0.91, 6.57], [-6.34, 1.83, 8.14], [-4.75, 0.91, 9.7], [-6.33, 1.83, 12.75], [-4.75, 0.91, 14.31], [-6.33, 1.83, 15.87], [-4.75, 0.91, 18.96], [-6.33, 1.83, 20.52], [-4.75, 0.91, 22.08], [-6.34, 1.83, 25.17], [-4.76, 0.92, 26.73], [-6.34, 1.83, 28.31], [-6.33, 3.66, 6.57], [-7.92, 4.57, 8.14], [-6.33, 3.66, 9.7], [-7.92, 4.57, 12.75], [-6.33, 3.66, 14.31], [-7.92, 4.57, 15.87], [-6.33, 3.66, 18.96], [-7.92, 4.57, 20.52], [-6.33, 3.66, 22.08], [-7.92, 4.57, 25.17], [-6.34, 3.65, 26.73], [-7.92, 4.57, 28.29], [-1.58, 0.91, 6.57], [-3.17, 1.83, 8.14], [-1.58, 0.91, 9.7], [-3.17, 1.83, 12.75], [-1.58, 0.91, 14.31], [-3.17, 1.83, 15.87], [-1.58, 0.91, 18.96], [-3.17, 1.83, 20.52], [-1.58, 0.91, 22.08], [-3.17, 1.83, 25.17], [-1.59, 0.91, 26.72], [-3.16, 1.84, 28.28], [-3.17, 3.66, 6.57], [-4.75, 4.57, 8.14], [-3.17, 3.66, 9.7], [-4.75, 4.57, 12.75], [-3.17, 3.66, 14.31], [-4.75, 4.57, 15.87], [-3.17, 3.66, 18.96], [-4.75, 4.57, 20.52], [-3.17, 3.66, 22.08], [-4.75, 4.57, 25.17], [-3.17, 3.66, 26.73], [-4.76, 4.57, 28.29], [-7.92, 0.91, 6.57], [-0.0, 1.83, 8.14], [-7.92, 0.91, 9.7], [0.0, 1.83, 12.75], [-7.92, 0.91, 14.31], [0.0, 1.83, 15.87], [-7.92, 0.91, 18.96], [0.0, 1.83, 20.52], [-7.92, 0.91, 22.08], [-9.5, 1.83, 25.17], [-7.92, 0.92, 26.73], [-0.01, 1.84, 28.28], [-9.5, 3.66, 6.57], [-1.58, 4.57, 8.14], [-9.5, 3.66, 9.7], [-1.58, 4.57, 12.75], [0.0, 3.66, 14.31], [-1.58, 4.57, 15.87], [0.0, 3.66, 18.96], [-1.58, 4.57, 20.52], [0.0, 3.66, 22.08], [-1.59, 4.57, 25.16], [-0.01, 3.66, 26.73], [-1.59, 4.58, 28.31], [-1.62, 0.52, 53.9], [-1.62, 3.26, 53.88], [-8.75, 1.99, 53.15], [-8.75, 4.53, 53.15], [-0.43, 3.26, 52.46], [-7.57, 3.26, 52.46], [-1.62, 4.51, 51.73], [-1.62, 2.0, 51.73], [-8.75, 3.26, 51.0], [-8.75, 0.52, 50.75], [-1.62, 3.26, 49.14], [-1.62, 0.52, 48.94], [-8.75, 4.76, 48.22], [-8.75, 1.76, 48.22], [-0.44, 0.51, 47.5], [-7.56, 0.52, 47.5], [-1.62, 1.76, 46.77], [-1.62, 4.76, 46.77], [-8.75, 0.52, 46.05], [-8.75, 3.26, 45.86], [-1.62, 0.52, 44.22], [-1.62, 3.26, 44.03], [-8.75, 2.02, 43.31], [-8.75, 4.5, 43.31], [-0.44, 3.26, 42.58], [-7.56, 3.26, 42.58], [-1.62, 4.5, 41.86], [-1.62, 2.01, 41.86], [-8.75, 3.26, 41.14], [-8.75, 0.52, 40.94], [-1.62, 3.26, 39.31], [-1.62, 0.52, 39.11], [-8.75, 4.76, 38.4], [-8.75, 1.76, 38.4], [-0.44, 0.51, 37.67], [-7.56, 0.52, 37.67], [-1.62, 1.76, 36.94], [-1.62, 4.76, 36.94], [-8.75, 0.52, 36.23], [-8.76, 3.26, 36.0], [-1.63, 0.51, 34.42], [-1.62, 3.26, 34.18], [-8.75, 2.01, 33.46], [-8.75, 4.5, 33.46], [-0.44, 3.26, 32.72], [-7.56, 3.26, 32.73], [-1.62, 4.51, 32.03], [-1.62, 2.0, 32.03], [-8.75, 3.26, 31.32], [-8.75, 0.51, 31.3], [-6.38, 0.52, 53.9], [-6.37, 3.26, 53.88], [-4.0, 1.99, 53.15], [-4.0, 4.53, 53.15], [-5.18, 3.26, 52.46], [-2.82, 3.26, 52.46], [-6.37, 4.51, 51.73], [-6.37, 2.0, 51.73], [-4.0, 3.26, 51.0], [-4.0, 0.52, 50.75], [-6.38, 3.26, 49.14], [-6.38, 0.52, 48.94], [-4.0, 4.76, 48.22], [-4.0, 1.76, 48.22], [-5.19, 0.51, 47.5], [-2.81, 0.52, 47.5], [-6.38, 1.76, 46.77], [-6.38, 4.76, 46.77], [-4.0, 0.52, 46.05], [-4.0, 3.26, 45.86], [-6.38, 0.52, 44.22], [-6.38, 3.26, 44.03], [-4.0, 2.02, 43.31], [-4.0, 4.5, 43.31], [-5.19, 3.26, 42.58], [-2.81, 3.26, 42.58], [-6.38, 4.5, 41.86], [-6.38, 2.01, 41.86], [-4.0, 3.26, 41.14], [-4.0, 0.52, 40.94], [-6.38, 3.26, 39.31], [-6.38, 0.52, 39.11], [-4.0, 4.76, 38.4], [-4.0, 1.76, 38.4], [-5.19, 0.51, 37.67], [-2.81, 0.52, 37.67], [-6.38, 1.76, 36.94], [-6.38, 4.76, 36.94], [-4.0, 0.52, 36.23], [-4.0, 3.26, 36.0], [-6.38, 0.52, 34.42], [-6.38, 3.26, 34.18], [-4.0, 2.02, 33.46], [-4.0, 4.5, 33.46], [-5.19, 3.26, 32.73], [-2.81, 3.26, 32.72], [-6.38, 4.51, 32.03], [-6.38, 2.0, 32.03], [-4.0, 3.26, 31.32], [-4.02, 0.52, 31.3]], "largest_force_eV_per_A": 0.078}, "run_times": ["structure search with the learned potential PET-MAD and D3 (172 atoms): 207 s on 16 vCPUs (AMD EPYC).", "r²SCAN+rVV10 potentials and edges of a bulk crystal in our DFT code, 2 runs (6 to 10 atoms): 5 to 7 s each on 16 vCPUs (AMD EPYC).", "HSE06 band edges of a bulk crystal in our DFT code, 2 runs (6 to 10 atoms): 9 to 10 s each on 16 vCPUs (AMD EPYC).", "r²SCAN+rVV10 relaxation of a slab in our DFT code, 3 runs (72 to 172 atoms): 43 to 788 s each on 16 vCPUs (Intel Xeon).", "r²SCAN+rVV10 single point of a slab in our DFT code, 3 runs (72 to 172 atoms): 30 to 255 s each on 16 vCPUs (Intel Xeon)."]}